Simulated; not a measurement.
{"formula": "YMnGa", "space_group": "Pnma", "property": "magnetic ground state among collinear orders", "method": {"name": "r²SCAN", "program": "dft", "known_error": "On metals of V to Ni other than oxides and halides in our tests, it told rightly whether a magnet has a net moment or is an antiferromagnet in 82 of 96, made strong magnets' net moments 14% too large on average, and gave moments to 13 of 22 that have no magnetic order. Its competing phases and elements may have used any of our builds. Put on one zero, their energies agreed within 0.13 meV per atom in nine of ten, but about one magnetic run in fifty ended in another state."}, "notes": ["The moments are spins alone, and a site's is that within a sphere whose radius is about 0.4 of its atom's shortest bond.", "Plain r²SCAN's moments in the antiferromagnetic metals that we tested were about right where the measured ones are large, but 1 to 2 μB too high where those are about 2 μB or less. Plain r²SCAN also gives moments, small or large, to many metals that have no magnetic order.", "r²SCAN's large moments on Mn made several metals' volumes over 5% too large in our tests."], "caution": "Some of these results are doubtful; see the notes after them.", "structure": {"cell": {"a": 7.133, "b": 4.392, "c": 7.859}, "sites": [["Y", "4c", 0.0069, 0.25, 0.1971], ["Mn", "4c", 0.1616, 0.25, 0.5697], ["Ga", "4c", 0.2818, 0.25, 0.8989]], "relaxed_in": "r²SCAN", "starting_structure": "a guess, made by putting other elements into another crystal's structure, and relaxing or resizing it with learned potentials"}, "values": {"magnetic_order": "antiferromagnetic", "kind_of_order_is_decided_in_this_method": true, "net_moment_μB_per_formula_unit": 0.0, "site_moments_μB": {"Mn": [3.92, -3.92], "Ga": [0.04, -0.04]}, "list_of_orders": [{"order": "the ground state's order (spins opposed in all of the Mn–Mn pairs at 3.58 Å and all at 4.47 Å)", "energy_meV_per_magnetic_atom": -44}, {"order": "spins opposed in all of the Mn–Mn pairs at 3.58 Å and half at 4.47 Å", "energy_meV_per_magnetic_atom": -14.8}, {"order": "parallel spins", "energy_meV_per_magnetic_atom": 0}, {"order": "spins opposed in none of the Mn–Mn pairs at 3.58 Å and half at 4.47 Å", "energy_meV_per_magnetic_atom": 0.4}]}, "ground_state": {"method": "r²SCAN", "program": "dft", "energy_above_hull_meV_per_atom": 8}, "notes_on_the_results": {"notes": ["By their coarse meshes of k-points, the list's energies can be several meV off.", "The crystal lies 8 meV per atom above another structure of this formula, one from our own calculations in space group P-62m.", "Spins are opposed in all of the Mn–Mn pairs at 3.37 Å and in none at 4.39 Å. The spins form alternating (011) layers, 1.4 to 2.5 Å apart.", "This is the lowest state found from 12 collinear starts. The list's distances and energies, per Mn, are from rougher runs with fewer k-points, on the structure relaxed from parallel spins. With the two compared states relaxed and with the full k-points, this state lies 71 meV per Mn below parallel spins. The list leaves out further states, from +22 up.", "By our own fit to the orders' energies, the couplings compete. So a non-collinear order, which this search leaves out, may be lower."]}}